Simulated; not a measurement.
{"material": "Fd-3m TiW(110) [bcc (110)] on Imma Ca₃GeO(001)", "family": "metals on semiconductors and insulators", "design": {"substrate": "Ca3GeO", "film": "TiW", "fit": 1}, "method": "One abrupt interface between two stoichiometric slabs in vacuum, at 0 K, with the film strained to the substrate. Indices are on the axes of each space group's standard setting. Each crystal was relaxed beforehand in r²SCAN+rVV10 in VASP. The learned potential PET-MAD ranked its faces and endings, and with D3 chose the arrangement, and but for magnetic metals and some other magnets set the film's thinning and inner displacements and each slab's far face, which DFT holds as they are. r²SCAN+rVV10 in our DFT code (PAW, 480 eV, dipole correction) relaxed up to 6 Å on each side of the interface, and the same atoms of each slab alone, for up to three pairs of endings. The values are those of the pair with the highest work of separation less the cost of its two cuts, which is the potential's less what the bare slabs gain in DFT. Band edges are those of the unstrained bulk crystals in HSE06, plus any spin–orbit shift from r²SCAN in VASP, lined up by the atoms' potentials in each slab's middle, and followed to the interface along any field there.", "check_against_measurements": {"summary": "The barriers were compared with published measurements on 249 pairs, whatever face was measured and with a pair's two barriers related by its measured gap, and were 0.45 eV off for electrons and 0.53 for holes (root mean square), with the largest misses on wide gaps. Their differences between two substrates under one metal beat predicting none, though for electrons only narrowly without the gaps of over 5 eV, but those between two metals on one substrate didn't: they were 0.44 eV off against 0.38, though 70% of those measured at 0.2 eV or more had the right sign. The works were compared with those of 62 pairs, mostly from liquid drops on ceramics or glass and then raised by 28% (the median by which the solid metals' calculated surface energies exceed their liquids' measured surface tensions), and were 0.76 J/m² too high on average, most of all on nitrides, SiC and diamond, and their differences were worse than predicting none (1.04 against 0.54 J/m²). The dipole is unchecked. Where two metals' barriers were calculated to differ by 0.65 eV or more, the measured difference was typically a third of that, so a ranking of metals is the calculation's, and may not hold in real contacts. The 25 electron barriers that were calculated at 0.6 eV or less, with 1.5 eV or more for holes, were 0.5 eV too low on average. About a fifth of the library was added after this comparison: most of its magnets, ordered alloys and semimetals, every crystal of over 24 atoms, and those with Pr, Nd or a noble gas. Eleven electron barriers with those metals, seven of them Cr's, were then 0.77 eV off, or 0.43 without Cr on BN, which was 2.2 eV too low. Three more were stopped unfinished.", "properties": {"electron barrier": {"bar": "missed, with an error in a change of substrate of 0.63 eV, against a bar of 0.40 and 1.31 for predicting no change", "least_change_taken_as_resolved": "0.65 eV"}, "hole barrier": {"bar": "missed, with an error in a change of substrate of 0.80 eV, against a bar of 0.40 and 1.71 for predicting no change", "least_change_taken_as_resolved": "0.8 eV"}}, "failed": {"a barrier's change between two metals on one substrate": "an error of 0.44 eV, against a bar of 0.40 and 0.38 for predicting no change", "work of separation": "an error in a change of 1.04 J/m², against a bar of 0.45 and 0.54 for predicting no change"}}, "known_limit": "Against measurements of liquid metals on crystals with a gap, this method's works of separation did worse than predicting no change. They are those of ideal, clean faces, and can be many times the measured ones, above all on diamond, SiC and nitrides. Our DFT code often warns that a k-mesh, which is shifted off Γ, lacks the crystal's symmetry. For 107 bulk crystals with that warning, the HSE06 gaps were within 0.1 eV of VASP's. Its effect on the slabs is untested.", "warnings": ["TiW is a small ordered cell, which stands for a crystal whose mixed atoms are usually disordered.", "Nothing tests how far the two crystals would react in time, or whether this interface could be grown. Other faces, endings or oxygen contents can give very different values."], "caution": "Some of these results are doubtful; see the notes after them.", "substrate": {"formula": "Ca3GeO", "space_group": "Imma", "lattice_lengths_A": [6.639, 9.387, 6.67], "face": "(001)", "cells_in_the_ending": 1, "outer_planes_before_relaxing": "Ca₂, CaGe₂O₂ at 1.6 Å, Ca at 2.0 Å (the cut goes through a plane of Ca₄, and leaves it partly filled, with Ca₂)", "on_the_relaxed_bare_face": "each element's outermost atom lies at a depth of 0.0 Å for Ca, 1.2 Å for O and 1.4 Å for Ge", "hse06_gap_eV": 0.61, "r2scan_rvv10_gap_without_spin_orbit_coupling_eV": 0.4, "spin_orbit_coupling_included": true, "bare_ionisation_energy_eV": 1.96, "bare_electron_affinity_eV": 1.35}, "film": {"formula": "TiW", "space_group": "Fd-3m", "lattice_lengths_A": [6.341, 6.341, 6.341], "face": "(110)", "cells_in_the_ending": 1, "outer_planes_before_relaxing": "Ti₂W₂, Ti₂W₂ at 2.2 Å", "on_the_relaxed_bare_face": "each element's outermost atom lies at a depth of 0.0 Å for Ti and 0.1 Å for W", "note": "The lattice lengths are the unstrained crystal's, and the bare levels the strained film's.", "bare_work_function_eV": 4.58}, "fit": "2 cells of TiW(110) on 1 of Ca₃GeO(001), with [001] along [100], in 62.3 Å² and 118 atoms; the film is strained by +4.7% and +4.7% in the plane and −5.2% along its normal", "values": {"electron_barrier_eV": 0.92, "hole_barrier_eV": -0.31, "work_of_separation_J_per_m2": 1.46, "shortest_distance_across_A": 2.8, "interface_dipole_eV": 2.31}, "standard_errors": {"electron_barrier_eV": 0.31, "hole_barrier_eV": 0.31, "interface_dipole_eV": 0.31}, "definitions": {"electron_barrier_eV": "The substrate's conduction edge less the Fermi level.", "hole_barrier_eV": "The Fermi level less the substrate's valence edge.", "work_of_separation_J_per_m2": "The energy to part the interface into two relaxed slabs, with the film still strained.", "shortest_distance_across_A": "The shortest distance between an atom of the substrate and one of the film.", "interface_dipole_eV": "How far joining raises the film's levels against the substrate's, from where a common vacuum level puts them.", "standard_errors": "Rough allowances for tied endings, a field in a slab, charge in r²SCAN's bands or a semimetal's gap on the k-mesh. They aren't statistical, and leave out the method's own error."}, "search": ["the learned potential PET-MAD, with D3's dispersion, relaxed 32 placings, and has a work of separation of 1.53 J/m² for this one", "Ca₃GeO ends, before relaxing and in one cell of its face, in Ca₂, CaGe₂O₂ at 1.6 Å, Ca at 2.0 Å (the cut goes through a plane of Ca₄, and leaves it partly filled, with Ca₂)", "TiW ends, before relaxing and in one cell of its face, in Ti₂W₂, Ti₂W₂ at 2.2 Å", "TiW's indices are on its ordered cell's axes, and its (110) is the (110) face of its parent bcc"], "other_endings": [], "bonding": "shortest distance across 2.80 Å (W–Ca, the film's atom first); contacts within 1.17 times their covalent radii and 0.7 Å of both atoms' shortest: W–Ca 6.4 per nm² at 2.80–3.42 Å, Ti–Ge 1.6 per nm² at 2.81 Å, Ti–Ca 6.4 per nm² at 3.48–3.93 Å", "structure": {"cell_A": [[6.639, 0.0, 0.0], [0.0, 9.387, 0.0], [0.0, 0.0, 50.4]], "symbols": "Ca Ca Ca Ge O O Ge Ca Ca Ca Ca Ca Ca Ge O O Ge Ca Ca Ca Ca Ca Ca Ge O O Ge Ca Ca Ca Ca Ca Ca Ge O O Ge Ca Ca Ca Ca Ca Ca Ge O O Ge Ca Ca Ca Ca Ca Ca Ge O O Ge Ca Ca Ca Ca Ca Ca Ge O O Ge Ca Ca Ca Ti Ti W W Ti Ti W W Ti Ti W W Ti Ti W W Ti Ti W W Ti Ti W W Ti Ti W W Ti Ti W W Ti Ti W W Ti Ti W W Ti Ti W W Ti Ti W W", "substrate_atoms": 70, "positions_from_the_learned_potential_A": [[4.46, 4.69, 7.45], [4.46, 0.01, 7.45], [0.17, 7.04, 8.48], [3.39, 2.35, 8.79], [6.44, 4.72, 8.65], [6.44, 9.36, 8.65], [3.42, 7.04, 8.86], [0.06, 2.35, 8.72], [1.78, 9.32, 10.14], [1.78, 4.76, 10.14], [5.14, 4.85, 10.54], [5.14, 9.23, 10.54], [3.33, 2.35, 11.79], [0.08, 7.04, 12.0], [3.33, 0.01, 12.03], [3.33, 4.68, 12.03], [0.03, 2.35, 11.99], [3.24, 7.04, 12.21], [4.98, 4.49, 13.67], [4.98, 0.21, 13.67], [1.66, 0.21, 13.67], [1.66, 4.49, 13.67], [0.0, 7.04, 15.05], [3.32, 2.35, 15.32], [0.0, 4.69, 15.33], [0.0, 0.0, 15.33], [3.32, 7.04, 15.34], [0.0, 2.35, 15.62], [1.66, 9.18, 17.0], [1.66, 4.9, 17.0], [4.98, 4.9, 17.0], [4.98, 9.18, 17.0], [3.32, 2.35, 18.38], [0.0, 7.04, 18.66], [3.32, 0.0, 18.67], [3.32, 4.69, 18.67], [0.0, 2.35, 18.68], [3.32, 7.04, 18.95], [4.98, 4.49, 20.34], [4.98, 0.21, 20.34], [1.66, 0.21, 20.34], [1.66, 4.49, 20.34], [0.0, 7.04, 21.72], [3.32, 2.35, 21.99], [0.0, 4.69, 22.0], [0.0, 0.0, 22.0], [3.32, 7.04, 22.01], [0.0, 2.35, 22.29], [1.66, 9.18, 23.67], [1.66, 4.9, 23.67], [4.98, 4.9, 23.67], [4.98, 9.18, 23.67], [3.2, 2.35, 25.18], [0.01, 7.04, 25.31], [3.34, 9.34, 25.32], [3.34, 4.74, 25.32], [0.07, 2.35, 25.24], [3.37, 7.04, 25.68], [5.22, 4.46, 26.8], [5.22, 0.24, 26.8], [1.76, 0.02, 27.23], [1.76, 4.66, 27.23], [0.15, 7.04, 29.08], [3.37, 2.35, 28.35], [6.55, 4.65, 28.57], [6.55, 0.05, 28.57], [3.22, 7.04, 28.85], [0.43, 2.35, 29.22], [4.6, 4.56, 29.78], [4.6, 0.13, 29.78], [6.25, 9.38, 42.95], [4.5, 2.34, 42.95], [1.25, 2.34, 42.82], [2.86, 9.38, 42.82], [2.86, 2.34, 40.82], [1.25, 9.38, 40.82], [4.52, 9.38, 40.86], [6.22, 2.34, 40.86], [6.2, 9.38, 38.68], [4.55, 2.35, 38.68], [1.21, 2.34, 38.68], [2.9, 9.38, 38.68], [2.86, 2.35, 36.55], [1.26, 9.38, 36.56], [4.51, 9.38, 36.59], [6.24, 2.34, 36.58], [6.24, 9.37, 34.49], [4.55, 2.34, 34.44], [1.24, 2.35, 34.36], [2.87, 9.38, 34.4], [2.98, 2.35, 32.12], [1.11, 9.37, 32.23], [4.66, 9.38, 32.57], [6.15, 2.35, 32.42], [6.25, 4.69, 42.95], [4.5, 7.04, 42.95], [1.25, 7.03, 42.82], [2.86, 4.69, 42.82], [2.86, 7.04, 40.82], [1.25, 4.69, 40.82], [4.52, 4.69, 40.86], [6.22, 7.04, 40.86], [6.2, 4.69, 38.68], [4.55, 7.04, 38.68], [1.21, 7.04, 38.68], [2.9, 4.69, 38.68], [2.86, 7.04, 36.53], [1.26, 4.7, 36.56], [4.51, 4.69, 36.59], [6.23, 7.04, 36.57], [6.24, 4.7, 34.49], [4.54, 7.04, 34.41], [1.23, 7.04, 34.33], [2.87, 4.69, 34.4], [3.11, 7.04, 31.85], [1.11, 4.71, 32.23], [4.66, 4.69, 32.57], [6.11, 7.04, 32.4]], "relaxed_positions_A": [[4.46, 4.69, 7.45], [4.46, 0.01, 7.45], [0.17, 7.04, 8.48], [3.39, 2.35, 8.79], [6.44, 4.72, 8.65], [6.44, 9.36, 8.65], [3.42, 7.04, 8.86], [0.06, 2.35, 8.72], [1.78, 9.32, 10.14], [1.78, 4.76, 10.14], [5.14, 4.85, 10.54], [5.14, 9.23, 10.54], [3.33, 2.35, 11.79], [0.08, 7.04, 12.0], [3.33, 0.01, 12.03], [3.33, 4.68, 12.03], [0.03, 2.35, 11.99], [3.24, 7.04, 12.21], [4.98, 4.49, 13.67], [4.98, 0.21, 13.67], [1.66, 0.21, 13.67], [1.66, 4.49, 13.67], [0.0, 7.04, 15.05], [3.32, 2.35, 15.32], [0.0, 4.69, 15.33], [0.0, 0.0, 15.33], [3.32, 7.04, 15.34], [0.0, 2.35, 15.62], [1.66, 9.18, 17.0], [1.66, 4.9, 17.0], [4.98, 4.9, 17.0], [4.98, 9.18, 17.0], [3.32, 2.35, 18.38], [0.0, 7.04, 18.66], [3.32, 0.0, 18.67], [3.32, 4.69, 18.67], [0.0, 2.35, 18.68], [3.32, 7.04, 18.95], [4.98, 4.49, 20.34], [4.98, 0.21, 20.34], [1.66, 0.21, 20.34], [1.66, 4.49, 20.34], [0.0, 7.04, 21.72], [3.32, 2.35, 21.99], [0.0, 4.69, 22.0], [0.0, 0.0, 22.0], [3.32, 7.04, 22.01], [0.0, 2.35, 22.29], [1.66, 9.18, 23.67], [1.66, 4.9, 23.67], [4.98, 4.9, 23.67], [4.98, 9.18, 23.67], [3.21, 2.35, 25.17], [0.02, 7.04, 25.37], [3.34, 9.35, 25.34], [3.34, 4.73, 25.34], [0.08, 2.35, 25.25], [3.36, 7.04, 25.64], [5.22, 4.46, 26.79], [5.22, 0.23, 26.79], [1.75, 0.03, 27.23], [1.75, 4.67, 27.23], [0.12, 7.04, 29.03], [3.37, 2.35, 28.41], [6.54, 4.65, 28.58], [6.54, 0.04, 28.58], [3.21, 7.04, 28.96], [0.38, 2.35, 29.17], [4.61, 4.56, 29.81], [4.61, 0.13, 29.81], [6.25, 9.38, 42.91], [4.51, 2.34, 42.91], [1.25, 2.34, 42.78], [2.86, 9.38, 42.78], [2.86, 2.35, 40.77], [1.26, 9.38, 40.78], [4.53, 9.38, 40.82], [6.23, 2.34, 40.82], [6.2, 9.38, 38.64], [4.56, 2.35, 38.64], [1.22, 2.34, 38.64], [2.9, 9.39, 38.64], [2.86, 2.35, 36.54], [1.28, 9.37, 36.54], [4.49, 9.38, 36.55], [6.25, 2.35, 36.55], [6.26, 9.38, 34.51], [4.52, 2.35, 34.45], [1.24, 2.35, 34.33], [2.83, 9.39, 34.38], [3.02, 2.35, 32.09], [1.07, 9.37, 32.23], [4.69, 9.39, 32.6], [6.13, 2.35, 32.42], [6.25, 4.69, 42.91], [4.51, 7.04, 42.91], [1.25, 7.03, 42.78], [2.86, 4.69, 42.78], [2.86, 7.04, 40.77], [1.26, 4.69, 40.78], [4.53, 4.69, 40.82], [6.23, 7.04, 40.82], [6.2, 4.69, 38.64], [4.56, 7.04, 38.64], [1.22, 7.04, 38.64], [2.9, 4.69, 38.64], [2.85, 7.04, 36.51], [1.28, 4.7, 36.54], [4.49, 4.7, 36.55], [6.24, 7.04, 36.53], [6.26, 4.7, 34.51], [4.51, 7.04, 34.4], [1.22, 7.04, 34.31], [2.83, 4.69, 34.38], [3.15, 7.04, 31.77], [1.07, 4.71, 32.23], [4.69, 4.69, 32.6], [6.09, 7.04, 32.39]], "largest_force_eV_per_A": 0.028}, "notes_on_the_results": {"warnings": ["Ca₃GeO's bare levels, and so the dipole, are those of its partly filled plane, and may be far from a real surface's. So may the line-up, where the crystals hardly bond.", "The Fermi level has reached r²SCAN's own valence band, whose carriers hold it back, so the barriers are less sure. The edges are read just behind the relaxed atoms.", "A negative barrier's size isn't reliable, since the edges were corrected after the charge had settled, and the k-mesh misses the band's extremum. It means that there is little or no barrier, and that the other is about the gap."]}, "run_times": ["structure search with the learned potential PET-MAD and D3 (118 atoms): 285 s on 16 vCPUs (AMD EPYC).", "r²SCAN+rVV10 potentials and edges of a bulk crystal in our DFT code (10 atoms): 11 s on 16 vCPUs (AMD EPYC).", "HSE06 band edges of a bulk crystal in our DFT code (10 atoms): 8 s on 16 vCPUs (AMD EPYC).", "r²SCAN+rVV10 relaxation of a slab in our DFT code, 2 runs (48 to 118 atoms): 75 to 344 s each on 16 vCPUs (AMD EPYC).", "r²SCAN+rVV10 single point of a slab in our DFT code (118 atoms): 205 s on 60 vCPUs (AMD EPYC).", "r²SCAN+rVV10 relaxation of a slab in our DFT code (70 atoms): 204 s on 16 vCPUs (AMD EPYC).", "r²SCAN+rVV10 single point of a slab in our DFT code (70 atoms): 378 s on 16 vCPUs (AMD EPYC).", "r²SCAN+rVV10 single point of a slab in our DFT code (48 atoms): 72 s on 16 vCPUs (AMD EPYC)."]}